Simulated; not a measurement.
{"formula": "LaAuIn3", "space_group": "I4mm", "property": "plasma frequency and Fermi velocity", "method": {"name": "r²SCAN", "program": "The DFT code and BoltzTraP2 26.3.1", "known_error": "In our tests on 28 metals, its plasma frequencies missed the measured ones by 13% in the median and were mostly too high, most of all in the magnets Fe and FeSn, at 1.7 and 2.6 times the measured."}, "notes": ["BoltzTraP2 interpolated the bands from 153 irreducible k-points. The sums over the Fermi surface are at 300 K, without spin–orbit coupling. The plasma frequency is Drude's, unscreened. All electrons are taken to have one mean free path λ, which isn't calculated. Correlations that make electrons heavier are left out."], "values": {"plasma_frequency_eV": 3.75, "rms_fermi_velocity_1e5_m_per_s": 6.92, "resistivity_times_mean_free_path_1e-16_ohm_m2": 27.9, "lowest_plasma_frequency_eV": 2.37, "highest_plasma_frequency_eV": 4.27, "resistivity_times_mean_free_path_along_best_axis_1e-16_ohm_m2": 22.6, "resistivity_times_mean_free_path_along_worst_axis_1e-16_ohm_m2": 53.1}, "structure": {"cell": {"a": 4.577, "c": 12.156}, "sites": [["La", "2a", 0, 0, 0], ["Au", "2a", 0, 0, 0.3871], ["In", "2a", 0, 0, 0.604], ["In", "4b", 0, 0.5, 0.2577]], "relaxed_in": "r²SCAN", "starting_structure": "a guess, made by putting other elements into another crystal's structure, and relaxing or resizing it with learned potentials"}, "ground_state": {"method": "r²SCAN", "program": "dft", "energy_above_hull_meV_per_atom": 0, "magnetic_order": "none"}, "notes_on_the_results": {"notes": ["The plasma frequency is 4.27 eV in the ab plane and 2.37 along c, with a root mean square of 3.75. On their own k-mesh, these sums have 0.29 states per eV and atom at the Fermi level.", "The resistivity times λ is 22.6 × 10⁻¹⁶ Ω m² in the ab plane and 53.1 along c, with a harmonic mean of 27.9."]}, "run_times": {"this_property": ["r²SCAN single point with band energies, 3 runs (5 atoms, 400 k-points): from 15 s (bands at 65 k-points) to 33 s (bands at 320 k-points) on 4 vCPUs (AMD EPYC), summing to 70 s.", "BoltzTraP2, band interpolation and Boltzmann transport, 2 runs (5 atoms, 3 bands): 7 s (65 irreducible k-points) and 8 s (153 irreducible k-points) on 4 vCPUs (AMD EPYC).", "Together these used 5.7 vCPU-minutes."]}}